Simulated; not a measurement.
{"material": "Pm-3m HfIr₃(110) on Cc Cu₂GeSe₃(010)", "family": "metals on semiconductors and insulators", "design": {"substrate": "Cu2GeSe3", "film": "HfIr3", "fit": 1}, "method": "One abrupt interface between two stoichiometric slabs in vacuum, at 0 K, with the film strained to the substrate. Indices are on the axes of each space group's standard setting. Each crystal was relaxed beforehand in r²SCAN+rVV10 in VASP. The learned potential PET-MAD ranked its faces and endings, and with D3 chose the arrangement, and but for magnetic metals and some other magnets set the film's thinning and inner displacements and each slab's far face, which DFT holds as they are. r²SCAN+rVV10 in our DFT code (PAW, 480 eV, dipole correction) relaxed up to 6 Å on each side of the interface, and the same atoms of each slab alone, for up to three pairs of endings. The values are those of the pair with the highest work of separation less the cost of its two cuts, which is the potential's less what the bare slabs gain in DFT. Band edges are those of the unstrained bulk crystals in HSE06, plus any spin–orbit shift from r²SCAN in VASP, lined up by the atoms' potentials in each slab's middle, and followed to the interface along any field there.", "check_against_measurements": {"summary": "The barriers were compared with published measurements on 249 pairs, whatever face was measured and with a pair's two barriers related by its measured gap, and were 0.45 eV off for electrons and 0.53 for holes (root mean square), with the largest misses on wide gaps. Their differences between two substrates under one metal beat predicting none, though for electrons only narrowly without the gaps of over 5 eV, but those between two metals on one substrate didn't: they were 0.44 eV off against 0.38, though 70% of those measured at 0.2 eV or more had the right sign. The works were compared with those of 62 pairs, mostly from liquid drops on ceramics or glass and then raised by 28% (the median by which the solid metals' calculated surface energies exceed their liquids' measured surface tensions), and were 0.76 J/m² too high on average, most of all on nitrides, SiC and diamond, and their differences were worse than predicting none (1.04 against 0.54 J/m²). The dipole is unchecked. Where two metals' barriers were calculated to differ by 0.65 eV or more, the measured difference was typically a third of that, so a ranking of metals is the calculation's, and may not hold in real contacts. The 25 electron barriers that were calculated at 0.6 eV or less, with 1.5 eV or more for holes, were 0.5 eV too low on average. About a fifth of the library was added after this comparison: most of its magnets, ordered alloys and semimetals, every crystal of over 24 atoms, and those with Pr, Nd or a noble gas. Eleven electron barriers with those metals, seven of them Cr's, were then 0.77 eV off, or 0.43 without Cr on BN, which was 2.2 eV too low. Three more were stopped unfinished.", "properties": {"electron barrier": {"bar": "missed, with an error in a change of substrate of 0.63 eV, against a bar of 0.40 and 1.31 for predicting no change", "least_change_taken_as_resolved": "0.65 eV"}, "hole barrier": {"bar": "missed, with an error in a change of substrate of 0.80 eV, against a bar of 0.40 and 1.71 for predicting no change", "least_change_taken_as_resolved": "0.8 eV"}}, "failed": {"a barrier's change between two metals on one substrate": "an error of 0.44 eV, against a bar of 0.40 and 0.38 for predicting no change", "work of separation": "an error in a change of 1.04 J/m², against a bar of 0.45 and 0.54 for predicting no change"}}, "known_limit": "Against measurements of liquid metals on crystals with a gap, this method's works of separation did worse than predicting no change. They are those of ideal, clean faces, and can be many times the measured ones, above all on diamond, SiC and nitrides. Our DFT code often warns that a k-mesh, which is shifted off Γ, lacks the crystal's symmetry. For 107 bulk crystals with that warning, the HSE06 gaps were within 0.1 eV of VASP's. Its effect on the slabs is untested.", "warnings": ["Nothing tests how far the two crystals would react in time, or whether this interface could be grown. Other faces, endings or oxygen contents can give very different values."], "caution": "Some of these results are doubtful; see the notes after them.", "substrate": {"formula": "Cu2GeSe3", "space_group": "Cc", "lattice_lengths_A": [6.754, 11.783, 6.797], "face": "(010)", "cells_in_the_ending": 1, "outer_planes_before_relaxing": "CuGeSe₂, Cu₂Se₂ at 1.9 Å", "on_the_relaxed_bare_face": "each element's outermost atom lies at a depth of 0.0 Å for Se, 0.8 Å for Ge and 0.9 Å for Cu", "hse06_gap_eV": 0.48, "r2scan_rvv10_gap_without_spin_orbit_coupling_eV": 0.08, "spin_orbit_coupling_included": true, "bare_ionisation_energy_eV": 5.32, "bare_electron_affinity_eV": 4.84}, "film": {"formula": "HfIr3", "space_group": "Pm-3m", "lattice_lengths_A": [3.926, 3.926, 3.926], "face": "(110)", "cells_in_the_ending": 1, "outer_planes_before_relaxing": "Ir₂, HfIr at 1.4 Å, Ir₂ at 2.8 Å", "on_the_relaxed_bare_face": "each element's outermost atom lies at a depth of 0.0 Å for Ir and 1.3 Å for Hf", "note": "The lattice lengths are the unstrained crystal's, and the bare levels the strained film's.", "bare_work_function_eV": 4.75}, "fit": "2 cells of HfIr₃(110) on 1 of Cu₂GeSe₃(010), with [1-1-1] along [100], in 43.4 Å² and 88 atoms; the film is strained by +0.2% and −0.7% in the plane and +0.3% along its normal", "values": {"electron_barrier_eV": -0.03, "hole_barrier_eV": 0.51, "work_of_separation_J_per_m2": 3.02, "shortest_distance_across_A": 2.38, "interface_dipole_eV": -0.05}, "standard_errors": {"electron_barrier_eV": 0.2, "hole_barrier_eV": 0.2, "interface_dipole_eV": 0.2}, "definitions": {"electron_barrier_eV": "The substrate's conduction edge less the Fermi level.", "hole_barrier_eV": "The Fermi level less the substrate's valence edge.", "work_of_separation_J_per_m2": "The energy to part the interface into two relaxed slabs, with the film still strained.", "shortest_distance_across_A": "The shortest distance between an atom of the substrate and one of the film.", "interface_dipole_eV": "How far joining raises the film's levels against the substrate's, from where a common vacuum level puts them.", "standard_errors": "Rough allowances for tied endings, a field in a slab, charge in r²SCAN's bands or a semimetal's gap on the k-mesh. They aren't statistical, and leave out the method's own error."}, "search": ["the learned potential PET-MAD, with D3's dispersion, relaxed 32 placings of 2 pairs of endings, and has a work of separation of 3.20 J/m² for this one", "Cu₂GeSe₃ ends, before relaxing and in one cell of its face, in CuGeSe₂, Cu₂Se₂ at 1.9 Å", "HfIr₃ ends, before relaxing and in one cell of its face, in Ir₂, HfIr at 1.4 Å, Ir₂ at 2.8 Å"], "other_endings": ["in the same DFT with HfIr₃ ending in HfIr, Ir₂ at 1.4 Å, HfIr at 2.8 Å, which ranks 0.51 J/m² behind: electron barrier 0.04 eV, hole barrier 0.44 eV, dipole −0.76 eV and work of separation 2.52 J/m², with a bare work function of 4.12 eV for HfIr₃ and Ir–Ge nearest across (its joined cell's furthest atom, of Ge, moved 1.11 Å; less sure, for charge in r²SCAN's own bands)"], "bonding": "shortest distance across 2.38 Å (Ir–Se, the film's atom first); contacts within 1.17 times their covalent radii and 0.7 Å of both atoms' shortest: Ir–Se 9.2 per nm² at 2.38–2.40 Å, Ir–Ge 11.5 per nm² at 2.55–2.60 Å, Ir–Cu 6.9 per nm² at 2.61–3.15 Å", "structure": {"cell_A": [[6.754, 0.0, 0.0], [2.229, 6.421, 0.0], [0.0, 0.0, 50.4]], "symbols": "Se Se Cu Ge Cu Se Se Cu Ge Cu Se Se Se Se Cu Ge Cu Se Se Cu Ge Cu Se Se Se Se Cu Ge Cu Se Se Cu Ge Cu Se Se Se Se Cu Ge Cu Se Se Cu Ge Cu Se Se Hf Ir Ir Ir Hf Ir Ir Ir Hf Ir Ir Ir Hf Ir Ir Ir Hf Ir Ir Ir Hf Ir Ir Ir Hf Ir Ir Ir Hf Ir Ir Ir Hf Ir Ir Ir Hf Ir Ir Ir", "substrate_atoms": 48, "positions_from_the_learned_potential_A": [[2.07, 3.98, 7.3], [4.34, 0.84, 7.2], [8.47, 6.19, 8.1], [4.05, 3.0, 7.97], [3.4, 0.12, 9.3], [5.52, 4.11, 9.41], [1.08, 0.87, 9.44], [7.79, 3.29, 9.38], [6.65, 0.15, 11.34], [4.47, 3.2, 11.37], [2.19, 4.08, 11.37], [4.37, 0.82, 11.38], [5.47, 4.04, 13.37], [1.09, 0.86, 13.37], [3.36, 0.0, 13.38], [7.74, 3.35, 13.4], [6.67, 0.03, 15.29], [2.17, 4.08, 15.32], [4.43, 0.86, 15.33], [4.4, 3.24, 15.36], [3.25, 0.14, 17.25], [7.86, 3.21, 17.26], [5.59, 4.07, 17.27], [0.98, 0.83, 17.27], [2.1, 4.04, 19.26], [4.47, 0.86, 19.27], [6.74, 0.0, 19.27], [4.36, 3.35, 19.29], [3.29, 0.03, 21.18], [5.55, 4.08, 21.21], [1.05, 0.86, 21.22], [7.78, 3.24, 21.25], [6.62, 0.14, 23.14], [4.48, 3.21, 23.15], [2.21, 4.07, 23.16], [4.36, 0.83, 23.16], [5.5, 4.07, 25.1], [1.11, 0.86, 25.14], [3.36, 0.01, 25.16], [7.75, 3.36, 25.21], [8.71, 6.41, 26.85], [2.17, 4.06, 27.16], [4.32, 0.8, 27.2], [4.33, 3.09, 26.87], [4.26, 0.73, 29.67], [7.84, 3.29, 29.21], [5.45, 3.92, 28.89], [0.88, 0.83, 28.88], [4.26, 5.57, 43.2], [2.02, 3.96, 43.17], [2.03, 1.55, 41.95], [8.76, 6.37, 41.95], [2.01, 3.96, 40.49], [4.26, 5.57, 40.54], [8.77, 6.37, 39.12], [2.02, 1.55, 39.12], [4.26, 5.57, 37.73], [2.01, 3.96, 37.73], [2.02, 1.56, 36.34], [8.76, 6.37, 36.34], [2.01, 3.96, 34.92], [4.26, 5.57, 34.94], [8.76, 6.37, 33.57], [2.02, 1.55, 33.56], [4.23, 5.55, 32.19], [2.01, 3.96, 32.05], [2.12, 1.52, 30.8], [8.69, 6.39, 30.77], [6.52, 2.36, 43.2], [4.28, 0.75, 43.17], [6.52, 4.76, 41.95], [4.27, 3.16, 41.95], [4.28, 0.75, 40.49], [6.52, 2.36, 40.54], [4.27, 3.16, 39.12], [6.51, 4.76, 39.12], [6.52, 2.36, 37.73], [4.28, 0.75, 37.73], [6.51, 4.77, 36.34], [4.27, 3.16, 36.34], [4.27, 0.75, 34.98], [6.52, 2.36, 34.93], [4.27, 3.16, 33.57], [6.51, 4.76, 33.56], [6.52, 2.36, 32.16], [4.28, 0.75, 32.26], [6.51, 4.87, 30.8], [4.26, 3.07, 30.77]], "relaxed_positions_A": [[2.07, 3.98, 7.3], [4.34, 0.84, 7.2], [8.47, 6.19, 8.1], [4.05, 3.0, 7.97], [3.4, 0.12, 9.3], [5.52, 4.11, 9.41], [1.08, 0.87, 9.44], [7.79, 3.29, 9.38], [6.65, 0.15, 11.34], [4.47, 3.2, 11.37], [2.19, 4.08, 11.37], [4.37, 0.82, 11.38], [5.47, 4.04, 13.37], [1.09, 0.86, 13.37], [3.36, 0.0, 13.38], [7.74, 3.35, 13.4], [6.67, 0.03, 15.29], [2.17, 4.08, 15.32], [4.43, 0.86, 15.33], [4.4, 3.24, 15.36], [3.25, 0.14, 17.25], [7.86, 3.21, 17.26], [5.59, 4.07, 17.27], [0.98, 0.83, 17.27], [2.1, 4.04, 19.26], [4.47, 0.86, 19.27], [6.74, 0.0, 19.27], [4.36, 3.35, 19.29], [3.29, 0.03, 21.18], [5.55, 4.08, 21.21], [1.05, 0.86, 21.22], [7.78, 3.24, 21.25], [6.62, 0.14, 23.14], [4.48, 3.21, 23.15], [2.21, 4.07, 23.16], [4.36, 0.83, 23.16], [5.49, 4.07, 25.1], [1.11, 0.85, 25.14], [3.36, 0.01, 25.15], [7.75, 3.36, 25.22], [8.73, 6.41, 26.86], [2.15, 4.05, 27.19], [4.33, 0.8, 27.17], [4.33, 3.12, 26.88], [4.26, 0.74, 29.67], [7.74, 3.23, 29.21], [5.4, 3.95, 28.92], [0.89, 0.78, 28.9], [4.26, 5.57, 43.21], [2.02, 3.96, 43.19], [2.03, 1.56, 41.97], [8.76, 6.37, 41.97], [2.02, 3.97, 40.51], [4.26, 5.57, 40.56], [8.77, 6.38, 39.14], [2.02, 1.55, 39.14], [4.26, 5.57, 37.75], [2.02, 3.96, 37.75], [2.03, 1.56, 36.36], [8.76, 6.37, 36.36], [2.02, 3.96, 34.96], [4.27, 5.57, 34.97], [8.77, 6.38, 33.58], [2.02, 1.55, 33.58], [4.24, 5.55, 32.23], [2.02, 3.97, 32.09], [2.12, 1.52, 30.83], [8.69, 6.4, 30.81], [6.53, 2.36, 43.21], [4.28, 0.75, 43.19], [6.52, 4.77, 41.97], [4.27, 3.16, 41.97], [4.28, 0.75, 40.51], [6.53, 2.36, 40.56], [4.28, 3.16, 39.14], [6.51, 4.76, 39.14], [6.53, 2.36, 37.75], [4.28, 0.75, 37.75], [6.52, 4.77, 36.36], [4.27, 3.16, 36.36], [4.28, 0.75, 34.99], [6.52, 2.36, 34.96], [4.27, 3.17, 33.58], [6.51, 4.76, 33.58], [6.54, 2.37, 32.2], [4.28, 0.75, 32.27], [6.52, 4.87, 30.83], [4.27, 3.08, 30.81]], "largest_force_eV_per_A": 0.04}, "notes_on_the_results": {"warnings": ["The Fermi level has reached r²SCAN's own conduction band, whose carriers hold it back, so the barriers are less sure. The edges are read just behind the relaxed atoms.", "A negative barrier's size isn't reliable, since the edges were corrected after the charge had settled, and the k-mesh misses the band's extremum. It means that there is little or no barrier, and that the other is about the gap.", "The joined cell has rearranged, moving an atom of Ge in Cu₂GeSe₃ by 1.3 Å, and another search could end elsewhere.", "The crystals have begun to react or mix, and the values include that. These atoms have lost at least half of their shortest bonds to their own crystal, and are bonded to the other: 1 Ge of Cu₂GeSe₃ (from Se to Ir)."]}, "run_times": ["structure search with the learned potential PET-MAD and D3 (88 atoms): 171 s on 16 vCPUs (AMD EPYC).", "r²SCAN+rVV10 potentials and edges of a bulk crystal in our DFT code (12 atoms): 21 s on 16 vCPUs (AMD EPYC).", "HSE06 band edges of a bulk crystal in our DFT code (12 atoms): 28 s on 16 vCPUs (AMD EPYC).", "r²SCAN+rVV10 relaxation of a slab in our DFT code, 5 runs (40 to 88 atoms): 65 to 732 s each on 16 vCPUs (AMD EPYC, Intel Xeon).", "r²SCAN+rVV10 single point of a slab in our DFT code, 5 runs (40 to 88 atoms): 110 to 1,218 s each on 16 vCPUs (AMD EPYC, Intel Xeon)."]}